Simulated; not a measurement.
{"series": "Adsorption of the compounds MCl4 on 4H-SiC(0001), with one OH on each top Si atom", "what_changes": "the central atom M", "about": "These values are gathered from the members' own records, and the series may have further members that aren't given here. A pair of members is compared in the methods that have both. The methods disagree on it if two put it in opposite orders, each by more than any stated margin, and it's otherwise too close to tell if one is within that margin. Signs are counted likewise. A percentage is null where the mean size is within the margin. Agreement between methods doesn't show that they're right.", "quantities": [{"quantity": "adsorption energy, in eV", "methods_and_checks": ["Plane-wave PAW DFT, with one adsorbate in a periodic slab's cell. A learned potential proposed the poses, r²SCAN+rVV10 relaxed the best, and the other functionals took its lowest structure, which they relaxed again on metals and left as it was elsewhere, so another form may be lower in them. Each value is for the lowest structure found in which the adsorbate stays whole, counted from the clean slab and the free adsorbate, and is negative for binding. A member that reacted in every start, or in effect in its lowest structure, is missing. Reactions weren't searched for and no barrier was calculated, so a member with no remark on a lower product may be only metastable too. Members can also differ in their cell, as each one's coverage shows, and unlike surfaces in their slab's thickness and in how fully they're ended."], "members": [{"member": "SiCl4", "note": "1.0 per nm²; no bond to the surface; its class is unchecked against measurements", "r²SCAN+rVV10": -0.38, "rev-vdW-DF2": -0.32, "RPBE-D3": -0.35, "HSE06-D3": -0.44, "ωB97M-V": -0.42}, {"member": "TiCl4", "note": "1.0 per nm²; no bond to the surface; its class is unchecked against measurements", "r²SCAN+rVV10": -0.4, "rev-vdW-DF2": -0.34, "RPBE-D3": -0.39, "HSE06-D3": -0.5, "ωB97M-V": -0.44}, {"member": "ZrCl4", "note": "1.0 per nm²; Zr bonded to the surface's O at 2.26 Å, hydrogen-bonded; its class is unchecked against measurements", "r²SCAN+rVV10": -1.2, "rev-vdW-DF2": -0.92, "RPBE-D3": -0.65, "HSE06-D3": -1.33, "ωB97M-V": -1.33}, {"member": "HfCl4", "note": "1.0 per nm²; Hf bonded to the surface's O at 2.23 Å, hydrogen-bonded; its class is unchecked against measurements", "r²SCAN+rVV10": -1.13, "rev-vdW-DF2": -0.84, "RPBE-D3": -0.54, "HSE06-D3": -1.27, "ωB97M-V": -1.27}], "agreement": {"margin": 0.05, "all methods": {"on_each_member's_sign": {"agree": 4, "disagree": 0}, "on_each_pair's_order": {"agree": 5, "disagree": 0, "too_close_to_tell": 1}}, "rev-vdW-DF2 against r²SCAN+rVV10": {"on_each_member's_sign": {"agree": 4, "disagree": 0}, "on_each_pair's_order": {"agree": 5, "disagree": 0, "too_close_to_tell": 1}, "mean_difference": 0.172, "mean_absolute_difference_as_percent_of_the_mean_size": 22.2, "mean_absolute_difference_in_changes_between_members_as_percent_of_their_mean_size": 28.5}, "RPBE-D3 against r²SCAN+rVV10": {"on_each_member's_sign": {"agree": 4, "disagree": 0}, "on_each_pair's_order": {"agree": 5, "disagree": 0, "too_close_to_tell": 1}, "mean_difference": 0.295, "mean_absolute_difference_as_percent_of_the_mean_size": 37.9, "mean_absolute_difference_in_changes_between_members_as_percent_of_their_mean_size": 70.8}, "HSE06-D3 against r²SCAN+rVV10": {"on_each_member's_sign": {"agree": 4, "disagree": 0}, "on_each_pair's_order": {"agree": 5, "disagree": 0, "too_close_to_tell": 1}, "mean_difference": -0.108, "mean_absolute_difference_as_percent_of_the_mean_size": 13.8, "mean_absolute_difference_in_changes_between_members_as_percent_of_their_mean_size": 8.5}, "ωB97M-V against r²SCAN+rVV10": {"on_each_member's_sign": {"agree": 4, "disagree": 0}, "on_each_pair's_order": {"agree": 5, "disagree": 0, "too_close_to_tell": 1}, "mean_difference": -0.0875, "mean_absolute_difference_as_percent_of_the_mean_size": 11.3, "mean_absolute_difference_in_changes_between_members_as_percent_of_their_mean_size": 12.2}}}]}